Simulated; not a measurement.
{"film": "amorphous InGaZnO₄ of low density (5.53 g/cm³)", "defect": "an oxygen vacancy", "series": "Oxygen vacancies in amorphous InGaZnO₄ of low density (5.53 g/cm³), from site to site", "method": "Plane-wave PAW DFT in our DFT code, at the one k-point (¼, ¼, ¼) and at the film's own fixed lattice. r²SCAN found the structures, with the middle of a smooth cutoff at 330 eV in the searches and then at 540 eV. HSE06, DD-PBE0 and HISS are single points at those structures, at 510 eV. DD-PBE0 has 1/ε∞ = 0.292 of exact exchange, by the film's calculated ε∞, and HISS is a double range-separated hybrid. An even number of electrons was relaxed without spin, and then tested for a lower magnetic state in r²SCAN, but in the hybrids only at saddles with a narrow gap. \"HSE06, relaxed\" is no single point, but has each structure converged again in HSE06. At each charge DFT relaxed starting structures about the site, and for a full shell that stayed there a learned potential proposed more. The lowest form at the site was taken, which needn't be the lowest in the cell. Where hops were searched, it then settled, step by step, into any lower minimum that it reaches with its electrons kept, either over less than 0.2 eV or, if that minimum is no hop away, by a way no higher than its lowest hop. Values are for the settled form unless they say otherwise. A vacancy lies at that O site of the perfect film which is left over when all O are matched to those by the least movement, so it can move while trapped electrons stay on some of the same metals. An ionised one often settles at another site, and its main level then includes that move. Annealing, which wasn't done, would let an ionised one find lower sites and the glass close up further about it, and so raise its levels. A hop moves an O or H by over 1.5 Å to another site, or changes what an H is bonded to. It keeps any trapped electrons at every minimum and saddle on its way, and in r²SCAN has a barrier back of at least 0.15 eV. Its barrier is r²SCAN's highest saddle over the start, with no zero-point energy or correction for images. Where it has several, those within 0.1 eV of that one were tested too, and some lower ones, as where its prefactor is large. Its rate adds the waiting time over any of them that lengthens the wait by a quarter or more in some method. An untested one may still be the slowest. A rate is along that one way, and counts no time in any minimum but the start. A hop's end may fall further. A single hop may be undone, so these aren't the activation energies of diffusion. Climbing-image nudged elastic bands (NEBs) ran towards the likeliest neighbouring minima. A saddle was sought at each hump, and any that converged was relaxed down both sides, until saddles, or NEBs with no hump, joined the two ends, or a few rounds had run. The lowest hops found are given, with each sort of end in turn. Rates are from harmonic transition-state theory with quantum modes and no thermal expansion, times Skodje and Truhlar's tunnelling factor for a parabolic barrier. A prefactor is one saddle's rate divided by exp(−barrier/kT), so it includes the zero-point energy, which the barrier leaves out. Every method's rate has r²SCAN's prefactor, in which any other mode within 15 cm⁻¹ of zero counts as 15. The modes are the whole cell's, at the lower cutoff. Structures and charges are r²SCAN's. In, Ga and Zn count as bonded to O within 2.65, 2.35 and 2.5 Å, and to H within 2.45, 2.2 and 2.25. A bond to O is broken or made if it passes that by 0.15 Å on both sides. Coordinates are in Å from the O, the vacant site, the H or the middle of two H.", "film's_making": "The film is modelled by 8 cubic, periodic and stoichiometric cells of 168 atoms, with no surface and no hydrogen of their own. A learned potential cooled each from a melt, at 10 K/ps from 1,900 to 700 K, in a swollen box that it then released, which left it less dense, with wider voids. r²SCAN relaxed the cells to zero pressure, though a cube keeps a shear stress of about 1 GPa, and aged them: it put a vacancy (neutral, and +2) or a proton at each O, or a hydride beside each metal atom, relaxed, undid that and relaxed again, and kept any form that was over 0.04 eV lower with no O–O or metal–metal bond. A wider search can still find lower ones. A sputtered or ALD film isn't made so, and its structure may differ.", "known_errors": "At 34 sites r²SCAN's search was repeated with twice the effort and another seed. Of their 50 lowest barriers, 37 stayed within 0.05 eV. The rest moved by a median of 24%, and three several-fold, mostly as the defect began in another form. At the full cutoff and with opposite finite differences, 12 hops' r²SCAN prefactors moved by 0.08 of a decade (root mean square; 20%), but the harmonic approximation itself wasn't tested. Converged again in cells eight times as large, in r²SCAN at the lower cutoff, 61 barriers moved by 0.10 eV (root mean square; 12% of their mean), and most where the defect rearranges the film widely. Nine more had saddles whose filled level lay over r²SCAN's conduction edge or within 0.3 eV of it, and at least four of those ionised. Even with their electrons kept at the defect, the nine fell by 25% on average (17% in HSE06 at those structures), and two by over 75%. At the same structures, 31 r²SCAN barriers differed in VASP by 0.05 eV (root mean square; 6%). Against the RPA at the same structures, 36 barriers of defects with H were on average 12% lower in r²SCAN, and 7 to 8% in HSE06 and DD-PBE0, while HISS's scattered by 12%. For 24 of bare vacancies, the root mean square difference was 5% in HSE06 and DD-PBE0, 10% in r²SCAN and 14% in HISS. ", "lab_check": "We found no measured barrier or rate that is known to be this defect's, so these values are unchecked. Models of films' anneals and transistors' drift that were built on like calculations have missed their tests against measurements.", "cell": {"atoms": "In24 Ga24 Zn24 O96", "side_Å": 13.16, "film's_density_g/cm³": 5.53}, "site": "cell 4, site 114 (InGa2Zn), an O that was chosen at random, apart from its cell's others", "charges": [{"charge": "+2", "start": {"vacant_O_site_in_the_perfect_film,_which_isn't_the_chosen_one": {"its_metals_(and_how_many_O_each_has)": "Ga at 1.94 Å (5 O), Zn at 2.02 Å (4 O), In at 2.11 Å (5 O), Zn at 2.27 Å (5 O)", "Bader_charge_e": -1.29, "electron's_potential_energy_over_the_mean_at_O_eV": 0.19}}, "search": "16 relaxations at neighbouring places, 32 NEBs and 33 saddles", "hops": [{"hop": "the vacancy moves", "saddles_on_the_way": 2, "film's_change": {"furthest_move": "O by 1.73 Å", "move_over_0.5_Å": "8 O, 2 Ga, 1 In and 1 Zn", "bonds_broken": "2 In–O, 1 Ga–O and 3 Zn–O", "bonds_made": "2 In–O, 1 Ga–O and 4 Zn–O"}, "saddle": {"its_unstable_mode_moves_most": "Ga", "moving_O's_metals": "Ga at 1.79 Å (4 O), In at 2.00 Å (5 O), Zn at 2.27 Å (5 O)", "atoms_within_3.5_Å_of_the_moving_O_xyz": "O 0.00 0.00 0.00; Ga 0.30 1.00 1.46; In 0.11 0.32 -1.97; Zn -2.20 0.37 0.41; O -2.17 0.19 -1.52; O 0.42 -0.25 2.79; O -1.37 1.88 1.71; O 1.76 2.02 1.58; O -2.44 -1.32 1.43; Zn -1.10 -1.41 2.85; O 0.16 -1.43 -3.15", "imaginary_wavenumber_cm⁻¹": 96}, "end": {"metals_about_the_emptied_site": "InGa2Zn"}, "end_over_the_start_eV": {"r²SCAN": 0.31, "HSE06": 0.27, "DD-PBE0": 0.23, "HISS": 0.21, "HSE06, relaxed": 0.26}, "barrier_eV": {"r²SCAN": 0.7, "HSE06": 0.66, "DD-PBE0": 0.62, "HISS": 0.54, "HSE06, relaxed": 0.67}, "barrier's_range_across_methods": {"eV": 0.16, "percent_of_their_mean": 26}, "zero-point_change_eV": 0.06, "rates": {"100 °C": {"prefactor_THz": 0.12, "log10_of_the_rate_per_second": {"r²SCAN": 1.6, "HSE06": 2.1, "DD-PBE0": 2.7, "HISS": 3.8, "HSE06, relaxed": 2.1}, "range_in_decades": 2.2}, "250 °C": {"prefactor_THz": 0.16, "log10_of_the_rate_per_second": {"r²SCAN": 4.4, "HSE06": 4.8, "DD-PBE0": 5.2, "HISS": 6.0, "HSE06, relaxed": 4.8}, "range_in_decades": 1.6}, "400 °C": {"prefactor_THz": 0.18, "log10_of_the_rate_per_second": {"r²SCAN": 6.0, "HSE06": 6.3, "DD-PBE0": 6.6, "HISS": 7.2, "HSE06, relaxed": 6.3}, "range_in_decades": 1.2}}}, {"hop": "the vacancy moves", "saddles_on_the_way": 3, "film's_change": {"furthest_move": "O by 2.11 Å", "move_over_0.5_Å": "8 O, 3 Zn, 1 Ga and 1 In", "bonds_broken": "2 In–O, 1 Ga–O and 6 Zn–O", "bonds_made": "1 In–O, 2 Ga–O and 5 Zn–O"}, "saddle": {"its_unstable_mode_moves_most": "O", "moving_O's_metals": "Zn at 1.93 Å (4 O), In at 2.07 Å (4 O), Zn at 2.22 Å (4 O)", "atoms_within_3.5_Å_of_the_moving_O_xyz": "O 0.00 0.00 0.00; Zn 0.25 1.02 1.62; In 0.71 1.36 -1.39; Zn 0.07 -1.61 1.53; Ga -1.97 -1.23 -0.68; O -0.70 -1.77 -1.96; O 2.39 0.70 1.15; O -2.76 0.18 0.26; O -1.61 -2.22 0.84; Ga 2.84 -0.49 -0.17; O -0.68 -0.09 2.87; O 2.46 0.31 -1.81; O -0.13 0.95 -3.21; O 0.75 2.89 1.52; Zn -2.59 -0.36 2.10", "imaginary_wavenumber_cm⁻¹": 60}, "end": {"metals_about_the_emptied_site": "InGaZn"}, "end_over_the_start_eV": {"r²SCAN": 0.5, "HSE06": 0.56, "DD-PBE0": 0.57, "HISS": 0.53}, "barrier_eV": {"r²SCAN": 0.88, "HSE06": 0.93, "DD-PBE0": 0.93, "HISS": 0.89, "HSE06, relaxed": 0.94}, "barrier's_range_across_methods": {"eV": 0.05, "percent_of_their_mean": 6}, "zero-point_change_eV": 0.03, "rates": {"100 °C": {"prefactor_THz": 1.6, "log10_of_the_rate_per_second": {"r²SCAN": 0.3, "HSE06": -0.4, "DD-PBE0": -0.4, "HISS": 0.1, "HSE06, relaxed": -0.4}, "range_in_decades": 0.7}, "250 °C": {"prefactor_THz": 1.8, "log10_of_the_rate_per_second": {"r²SCAN": 3.8, "HSE06": 3.3, "DD-PBE0": 3.3, "HISS": 3.7, "HSE06, relaxed": 3.2}, "range_in_decades": 0.5}, "400 °C": {"prefactor_THz": 2.0, "log10_of_the_rate_per_second": {"r²SCAN": 5.7, "HSE06": 5.3, "DD-PBE0": 5.3, "HISS": 5.6, "HSE06, relaxed": 5.3}, "range_in_decades": 0.4}}, "notes": ["At the end, relaxing in HSE06 led to another structure, with a move of 0.8 Å, so that has no value."]}, {"hop": "the vacancy moves", "saddles_on_the_way": 1, "film's_change": {"furthest_move": "O by 1.64 Å", "move_over_0.5_Å": "3 O, 2 Zn and 2 In", "bonds_broken": "2 In–O and 2 Zn–O", "bonds_made": "2 In–O and 1 Zn–O"}, "saddle": {"its_unstable_mode_moves_most": "O", "moving_O's_metals": "Ga at 1.82 Å (4 O), Zn at 1.91 Å (4 O)", "atoms_within_3.5_Å_of_the_moving_O_xyz": "O 0.00 0.00 0.00; Ga 0.84 0.91 1.33; Zn -0.72 1.02 -1.44; Zn -1.99 -1.76 -1.09; O -1.58 -0.45 -2.41; O 2.26 -0.31 1.84; O 1.60 2.42 0.57; In 2.29 -1.62 -1.29; O -0.04 1.07 2.91; Zn 1.62 -2.07 1.73; O -1.06 -2.97 0.02; O -3.23 -0.62 -0.09; In -2.98 0.98 1.03; O 0.34 2.10 -2.64", "imaginary_wavenumber_cm⁻¹": 119}, "end": {"metals_about_the_emptied_site": "InGaZn2"}, "end_over_the_start_eV": {"r²SCAN": 0.7, "HSE06": 0.81, "DD-PBE0": 0.85, "HISS": 0.92}, "barrier_eV": {"r²SCAN": 1.03, "HSE06": 1.1, "DD-PBE0": 1.12, "HISS": 1.15, "HSE06, relaxed": 1.09}, "barrier's_range_across_methods": {"eV": 0.12, "percent_of_their_mean": 11}, "zero-point_change_eV": 0.01, "rates": {"100 °C": {"prefactor_THz": 15.0, "log10_of_the_rate_per_second": {"r²SCAN": -0.7, "HSE06": -1.6, "DD-PBE0": -2.0, "HISS": -2.3, "HSE06, relaxed": -1.5}, "range_in_decades": 1.6}, "250 °C": {"prefactor_THz": 17.0, "log10_of_the_rate_per_second": {"r²SCAN": 3.3, "HSE06": 2.7, "DD-PBE0": 2.4, "HISS": 2.2, "HSE06, relaxed": 2.8}, "range_in_decades": 1.2}, "400 °C": {"prefactor_THz": 18.0, "log10_of_the_rate_per_second": {"r²SCAN": 5.6, "HSE06": 5.0, "DD-PBE0": 4.9, "HISS": 4.7, "HSE06, relaxed": 5.1}, "range_in_decades": 0.9}}, "notes": ["At the end, relaxing in HSE06 led to another structure, with a move of 0.7 Å, so that has no value."]}]}, {"charge": "0", "start": {"vacant_O_site_in_the_perfect_film": {"its_metals_(and_how_many_O_each_has)": "Ga at 1.86 Å (4 O), Zn at 1.98 Å (4 O), In at 2.29 Å (5 O), Ga at 2.29 Å (5 O)", "Bader_charge_e": -1.29, "electron's_potential_energy_over_the_mean_at_O_eV": 0.04}, "trapped_electrons": {"of_the_highest_filled_level": "Ga with 3 O has 18% (and gains 0.64 e), Zn with 3 O has 17% (and gains 0.39 e)", "closest_of_those_metals": "Ga–Zn at 2.51 Å, against 3.01 in the perfect film"}}, "search": "11 relaxations at neighbouring places, 15 NEBs and 17 saddles", "ionising": "It can give electrons to the conduction band. In r²SCAN the lowest such way found has its top 0.11 eV over the start. That is only an upper bound, and has no rate, since the band lies well over its true edge at this k-point.", "hops": "None with a converged saddle and its electrons trapped all the way was found within about 3.5 eV, which doesn't show that there is none."}], "note_on_the_runs": "A run of rough relaxations has up to four, with the time of all and the steps of the longest.", "run_times": ["rough r²SCAN relaxations of a search, in our DFT code, 6 runs (167 atoms): 150 to 545 s each on 8 vCPUs (AMD EPYC).", "rough r²SCAN bands, with their saddles and descents, in our DFT code, 47 runs (167 atoms): 101 to 2,276 s each on 8 vCPUs (AMD EPYC, Intel Xeon).", "rough r²SCAN relaxations of a search, in our DFT code, 3 runs (167 atoms): 618 to 808 s each on 4 vCPUs (AMD EPYC).", "r²SCAN saddle search and single point, in our DFT code, 4 runs (167 atoms): 323 to 471 s each on 8 vCPUs (AMD EPYC, Intel Xeon).", "single points in HSE06, DD-PBE0, HISS, with the search for lower states, in our DFT code, 2 runs (167 atoms): 37 to 47 s each on one H200.", "HSE06 saddle search and single point, in our DFT code (167 atoms): 28 s on one H200.", "r²SCAN relaxation and single point, in our DFT code, 3 runs (167 atoms): 253 to 319 s each on 8 vCPUs (AMD EPYC).", "HSE06 relaxation and single point, in our DFT code (167 atoms): 29 s on one H200.", "the whole cell's rough r²SCAN force constants, by finite differences, in our DFT code, 3 runs (167 atoms): 188 to 200 s each on one H100.", "the whole cell's rough r²SCAN force constants, by finite differences, in our DFT code (167 atoms): 167 s on one H200.", "single points in HSE06, DD-PBE0, HISS, with the search for lower states, in our DFT code, 4 runs (167 atoms): 46 to 60 s each on one H100.", "HSE06 saddle search and single point, in our DFT code, 2 runs (167 atoms): 31 to 53 s each on one H100.", "HSE06 relaxation and single point, in our DFT code, 2 runs (167 atoms): 25 to 37 s each on one H100."]}